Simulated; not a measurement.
{"material": "a (111) superlattice of perovskite BaTiO₃ and BaSnO₃, with 2 and 2 planes of cations in turn, stress-free", "wanted": "its energy against competing phases", "series": ["a (111) superlattice of perovskite BaTiO₃ and another oxide, with 2 and 2 planes of cations in turn, stress-free: that oxide changes", "a (hkl) superlattice of perovskite BaTiO₃ and BaSnO₃, with 2 and 2 planes of cations in turn, stress-free: the layers' plane changes", "a (111) superlattice of perovskite BaTiO₃ and BaSnO₃, stress-free: the number of planes of each changes"], "method": "Plane-wave PAW DFT in VASP 6.6.1 (a patched build, r10), at 0 K and without spin, in a neutral periodic cell, Ba₈Ti₄Sn₄O₂₄. It has a cutoff of 600 eV, mostly the GW potentials, a correction for Pulay stress, and 8 k-points, moved a quarter of a step off Γ. The learned potential PET-MAD searched for distortions from 34 shaken starts, and PBEsol relaxed its lowest minimum. Each functional relaxed the atoms and the lattice itself, and went on downhill wherever a vibration at Γ was unstable, alone or with a strain, whose stiffness was taken from the learned potential. So only distortions with this cell's period were tried. Each other phase has its own search and relaxations, in a cell and on a k-mesh of its own. HSE06's energies are for the r²SCAN+rVV10 structures, as PBEsol's on a fine k-mesh plus the hybrid's change from it on a coarse one.", "definitions": "A formula unit is that of the undoped host, BaTiO₃, with its share of any added or missing atoms. Energies have no zero-point or thermal part, and no surfaces. A cell's framework is the bonds of the cations on Ti's sites, up to 1.3 times each one's mean length. The cell counts as its phase while it keeps most of the ideal framework's bonds, gains few others, and keeps roughly its shape, so it may be tilted, distorted, or rebuilt around a dopant. Coordinations are Hoppe's effective ones. Other compounds of these elements, which weren't tried, may lie lower.", "known_errors": ["These energies have no check against measurements for such oxides.", "No superlattice has a check against measurements.", "In four cases, finer k-meshes moved these energies by up to 1.5 meV per formula unit (6% of that difference), and HSE06's by up to 4 meV (1% of that one).", "The learned potential slightly favours polar forms. Of the first 135 cells that were searched again from another seed, two ended lower, by 1 and 4 meV per formula unit. "], "a_formula_unit_could_split_into": {"perovskite BaTiO₃": 0.5, "perovskite BaSnO₃": 0.5}, "its energy over the compounds into which it could split, in meV per formula unit": {"r²SCAN+rVV10": 9.3, "PBEsol": 4.2, "LDA": -4.8, "HSE06": 26.8, "methods_agree_on_the_sign": "no"}, "each_phase_in_r²SCAN+rVV10": {"perovskite": {"space_group": "R-3m", "a_b_c_A": [4.052, 4.052, 4.052], "volume_per_formula_unit_A3": 66.52, "mean_bond_A_and_coordination": {"Ba": [2.865, 12.0], "Ti": [1.99, 6.0], "Sn": [2.06, 6.0]}, "framework's_bonds": {"ideal": 48, "lost": 0, "new": 0}, "largest_shift_from_an_ideal_site_A": 0.07, "HSE06_gap_eV": 4.05}, "perovskite BaTiO₃": {"space_group": "R3m", "a_b_c_A": [4.005, 4.005, 4.007], "volume_per_formula_unit_A3": 64.27, "mean_bond_A_and_coordination": {"Ba": [2.829, 11.9], "Ti": [1.952, 5.1]}, "framework's_bonds": {"ideal": 24, "lost": 0, "new": 0}, "largest_shift_from_an_ideal_site_A": 0.19, "HSE06_gap_eV": 3.87}, "perovskite BaSnO₃": {"space_group": "Pm-3m", "a_b_c_A": [4.121, 4.121, 4.121], "volume_per_formula_unit_A3": 69.98, "mean_bond_A_and_coordination": {"Ba": [2.914, 12.0], "Sn": [2.06, 6.0]}, "framework's_bonds": {"ideal": 24, "lost": 0, "new": 0}, "largest_shift_from_an_ideal_site_A": 0.0, "HSE06_gap_eV": 2.63}}, "run_times": ["a search with the learned potential PET-MAD, 3 runs (20 to 40 atoms): 73 to 245 s each on 16 vCPUs (AMD EPYC).", "PBEsol relaxation in VASP, 2 runs (40 atoms): 599 to 1,103 s each on 32 vCPUs (AMD EPYC, Intel Xeon).", "PBEsol forces on displaced atoms in VASP, 3 runs (40 atoms): 1,310 to 2,471 s each on 32 vCPUs (AMD EPYC, Intel Xeon).", "r²SCAN+rVV10 relaxation in VASP (40 atoms): 1,165 s on 32 vCPUs (AMD EPYC).", "PBEsol permittivity and Born charges by perturbation theory in VASP, 2 runs (40 atoms): 1,976 to 4,225 s each on 32 vCPUs (AMD EPYC).", "r²SCAN+rVV10 forces on displaced atoms in VASP, 4 runs (40 atoms): 934 to 1,549 s each on 32 vCPUs (AMD EPYC, Intel Xeon).", "r²SCAN+rVV10 relaxation under constant forces in VASP (40 atoms): 1,572 s on 32 vCPUs (AMD EPYC).", "r²SCAN+rVV10 levels on a fine mesh in VASP (40 atoms): 1,296 s on 32 vCPUs (AMD EPYC).", "PBEsol relaxation under constant forces in VASP (40 atoms): 381 s on 32 vCPUs (Intel Xeon).", "PBEsol levels on a fine mesh in VASP, 2 runs (40 atoms): 386 to 394 s each on 32 vCPUs (Intel Xeon).", "LDA relaxation in VASP (40 atoms): 485 s on 32 vCPUs (AMD EPYC).", "LDA forces on displaced atoms in VASP, 2 runs (40 atoms): 924 to 1,083 s each on 32 vCPUs (Intel Xeon).", "LDA permittivity and Born charges by perturbation theory in VASP (40 atoms): 2,487 s on 32 vCPUs (AMD EPYC).", "LDA relaxation under constant forces in VASP (40 atoms): 370 s on 32 vCPUs (AMD EPYC).", "LDA levels on a fine mesh in VASP (40 atoms): 450 s on 32 vCPUs (Intel Xeon).", "HSE06 single point in VASP, 3 runs (20 to 40 atoms): 410 to 1,210 s each on 32 vCPUs (AMD EPYC, Intel Xeon).", "dielectric-dependent hybrid single point in VASP (40 atoms): 1,041 s on 32 vCPUs (AMD EPYC).", "PBEsol relaxation in VASP, 7 runs (20 atoms): 140 to 409 s each on 16 vCPUs (AMD EPYC, Intel Xeon).", "PBEsol forces on displaced atoms in VASP, 4 runs (20 atoms): 578 to 845 s each on 16 vCPUs (AMD EPYC).", "r²SCAN+rVV10 relaxation in VASP, 2 runs (20 atoms): 628 to 1,662 s each on 16 vCPUs (AMD EPYC).", "PBEsol permittivity and Born charges by perturbation theory in VASP, 2 runs (20 atoms): 1,086 to 1,120 s each on 16 vCPUs (AMD EPYC, Intel Xeon).", "r²SCAN+rVV10 forces on displaced atoms in VASP, 4 runs (20 atoms): 716 to 1,218 s each on 16 vCPUs (AMD EPYC).", "LDA relaxation in VASP, 2 runs (20 atoms): 174 to 349 s each on 16 vCPUs (AMD EPYC, Intel Xeon).", "LDA forces on displaced atoms in VASP, 2 runs (20 atoms): 438 to 547 s each on 16 vCPUs (AMD EPYC).", "PBEsol levels on a fine mesh in VASP, 2 runs (20 atoms): 127 to 291 s each on 16 vCPUs (AMD EPYC, Intel Xeon)."]}